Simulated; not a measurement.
{"material": "Fm-3m MgSe(100) on F-43m GaP(100)", "family": "junctions of semiconductors and insulators", "design": {"substrate": "GaP", "film": "MgSe", "fit": 1}, "method": "One abrupt interface between two stoichiometric slabs in vacuum, at 0 K, with the film strained to the substrate. Indices are on the axes of each space group's standard setting. Each crystal was relaxed beforehand in r²SCAN+rVV10 in VASP. The learned potential PET-MAD ranked its faces and endings, and with D3 chose the arrangement, and but for magnetic metals and some other magnets set the film's thinning and inner displacements and each slab's far face, which DFT holds as they are. r²SCAN+rVV10 in our DFT code (PAW, 480 eV, dipole correction) relaxed up to 6 Å on each side of the interface, and the same atoms of each slab alone, for up to three pairs of endings. The values are those of the pair with the highest work of separation less the cost of its two cuts, which is the potential's less what the bare slabs gain in DFT. Band edges are those of the unstrained bulk crystals in HSE06, plus any spin–orbit shift from r²SCAN in VASP, lined up by the atoms' potentials in each slab's middle, and followed to the interface along any field there.", "check_against_measurements": {"summary": "The valence offsets were compared with published measurements on 103 pairs, whatever face was measured, and the conduction offsets on 40, many of them derived from measured gaps. They were 0.91 and 0.93 eV off (root mean square). Half of the valence offsets were within 0.38 eV, but 19 missed by over 1 eV, and the worst by 3.9 eV. Sorted afterwards, those with a face that is said to be made neutral by a partly filled plane, or with a warning of a field, did no better than predicting no change, and those with a gap of over 6 eV were about 1.2 eV off. The work and the dipole are unchecked. About a fifth of the library was added after this comparison: most of its magnets, ordered alloys and semimetals, every crystal of over 24 atoms, and those with Pr, Nd or a noble gas.", "properties": {"valence offset": {"bar": "missed, with a mean error in a change of 0.92 eV, against a bar of 0.35 and 1.76 for predicting no change", "least_change_taken_as_resolved": "0.95 eV"}, "conduction offset": {"bar": "missed, with a mean error in a change of 0.70 eV, against a bar of 0.35 and 1.42 for predicting no change", "least_change_taken_as_resolved": "0.95 eV"}}}, "known_limit": "Our DFT code often warns that a k-mesh, which is shifted off Γ, lacks the crystal's symmetry. For 107 bulk crystals with that warning, the HSE06 gaps were within 0.1 eV of VASP's. Its effect on the slabs is untested.", "warnings": ["GaP's bare levels, and so the dipole, are those of its partly filled plane, and may be far from a real surface's.", "Nothing tests whether the two crystals would react, or whether this interface could be grown. Other faces, endings or oxygen contents can give very different values."], "substrate": {"formula": "GaP", "space_group": "F-43m", "lattice_lengths_A": [5.434, 5.434, 5.434], "face": "(100)", "cells_in_the_ending": 2, "outer_planes_before_relaxing": "Ga, P₂ at 1.4 Å, Ga₂ at 2.7 Å", "hse06_gap_eV": 2.21, "r2scan_rvv10_gap_without_spin_orbit_coupling_eV": 1.79, "spin_orbit_coupling_included": true, "bare_ionisation_energy_eV": 5.29, "bare_electron_affinity_eV": 3.08}, "film": {"formula": "MgSe", "space_group": "Fm-3m", "lattice_lengths_A": [5.451, 5.451, 5.451], "face": "(100)", "cells_in_the_ending": 1, "outer_planes_before_relaxing": "MgSe, MgSe at 2.7 Å", "note": "The lattice lengths are the unstrained crystal's, and the bare levels the strained film's.", "hse06_gap_eV": 2.54, "r2scan_rvv10_gap_without_spin_orbit_coupling_eV": 2.47, "spin_orbit_coupling_included": true, "bare_ionisation_energy_eV": 5.51, "bare_electron_affinity_eV": 2.97}, "fit": "2 cells of MgSe(100) on 2 of GaP(100), with [010] along [001], in 29.5 Å² and 56 atoms; the film is strained by −0.3% and −0.3% in the plane and +0.4% along its normal", "values": {"valence_offset_eV": -1.08, "conduction_offset_eV": -0.75, "work_of_separation_J_per_m2": 0.95, "shortest_distance_across_A": 2.68, "interface_dipole_eV": -0.86, "alignment": "staggered (type II), with the lower conduction edge in MgSe and the higher valence edge in GaP"}, "standard_errors": {}, "definitions": {"valence_offset_eV": "The film's valence edge less the substrate's.", "conduction_offset_eV": "The film's conduction edge less the substrate's.", "work_of_separation_J_per_m2": "The energy to part the interface into two relaxed slabs, with the film still strained.", "shortest_distance_across_A": "The shortest distance between an atom of the substrate and one of the film.", "interface_dipole_eV": "How far joining raises the film's levels against the substrate's, from where a common vacuum level puts them."}, "search": ["the learned potential PET-MAD, with D3's dispersion, relaxed 32 placings of 2 pairs of endings, and has a work of separation of 1.00 J/m² for this one", "GaP(100) is made neutral by a partly filled outer plane, and ends, before relaxing and in 2 cells of its face, in Ga, P₂ at 1.4 Å, Ga₂ at 2.7 Å", "MgSe ends, before relaxing and in one cell of its face, in MgSe, MgSe at 2.7 Å"], "other_endings": ["in the same DFT with GaP ending in P, Ga₂ at 1.4 Å, P₂ at 2.7 Å, which ranks 0.96 J/m² behind: valence offset +1.10 eV, conduction offset +1.43 eV, dipole −0.10 eV and work of separation 0.35 J/m² (its joined cell's furthest atom, of P, moved 0.70 Å; less sure, for states deep in a bare slab's gap)"], "bonding": "shortest distance across 2.68 Å (Mg–P, the film's atom first); contacts within 1.17 times their covalent radii and 0.7 Å of both atoms' shortest: Mg–P 6.8 per nm² at 2.68 Å, Se–Ga 6.8 per nm² at 2.73 Å, Mg–Ga 6.8 per nm² at 2.96 Å", "structure": {"cell_A": [[3.843, 3.843, 0.0], [-3.843, 3.843, 0.0], [0.0, 0.0, 50.4]], "symbols": "Ga P P Ga Ga P P Ga Ga P P Ga Ga P P Ga Ga P P Ga Ga P P Ga Ga P P Ga Mg Se Mg Se Mg Se Mg Se Mg Se Mg Se Mg Se Mg Se Mg Se Mg Se Mg Se Mg Se Mg Se Mg Se", "substrate_atoms": 28, "positions_from_the_learned_potential_A": [[1.92, 1.92, 7.36], [-1.92, 3.59, 7.49], [1.92, 4.1, 7.49], [-3.84, 3.84, 8.94], [0.0, 3.84, 8.94], [-0.0, 5.76, 10.32], [0.01, 1.92, 10.32], [-1.92, 5.76, 11.67], [-1.92, 1.92, 11.67], [-1.92, 3.84, 13.03], [1.92, 3.84, 13.03], [-0.0, 0.0, 14.39], [0.0, 3.84, 14.39], [0.0, 5.76, 15.75], [0.0, 1.92, 15.75], [-1.92, 5.76, 17.1], [-1.92, 1.92, 17.1], [-1.92, 3.84, 18.46], [1.92, 3.84, 18.46], [-3.84, 3.84, 19.83], [0.0, 3.84, 19.81], [0.0, 5.75, 21.17], [0.0, 1.94, 21.17], [-1.92, 5.76, 22.54], [-1.92, 1.92, 22.54], [-2.15, 3.84, 23.91], [2.14, 3.84, 23.91], [-0.0, 3.84, 24.56], [-1.91, 3.85, 42.83], [0.01, 5.76, 43.04], [0.0, 5.77, 40.3], [-1.92, 3.85, 40.19], [-1.92, 3.85, 37.5], [0.0, 5.77, 37.5], [0.0, 5.77, 34.76], [-1.92, 3.85, 34.76], [-1.92, 3.85, 32.03], [0.0, 5.77, 32.03], [0.0, 5.7, 29.32], [-1.98, 3.85, 29.29], [2.14, 3.85, 26.6], [0.0, 5.64, 26.58], [1.93, 3.85, 42.83], [0.01, 1.92, 43.04], [0.0, 1.93, 40.3], [1.92, 3.85, 40.19], [1.92, 3.85, 37.5], [0.0, 1.93, 37.5], [0.0, 1.93, 34.76], [1.92, 3.85, 34.76], [1.92, 3.85, 32.03], [0.0, 1.93, 32.03], [0.0, 2.0, 29.33], [1.98, 3.85, 29.29], [-2.14, 3.85, 26.6], [0.0, 2.05, 26.58]], "relaxed_positions_A": [[1.92, 1.92, 7.36], [-1.92, 3.59, 7.49], [1.92, 4.1, 7.49], [-3.84, 3.84, 8.94], [0.0, 3.84, 8.94], [-0.0, 5.76, 10.32], [0.01, 1.92, 10.32], [-1.92, 5.76, 11.67], [-1.92, 1.92, 11.67], [-1.92, 3.84, 13.03], [1.92, 3.84, 13.03], [0.0, 0.0, 14.39], [0.0, 3.84, 14.39], [0.0, 5.76, 15.75], [0.0, 1.92, 15.75], [-1.92, 5.76, 17.1], [-1.92, 1.92, 17.1], [-1.92, 3.84, 18.46], [1.92, 3.84, 18.46], [-3.84, 3.84, 19.83], [-0.0, 3.84, 19.81], [-0.0, 5.75, 21.18], [-0.0, 1.93, 21.18], [-1.92, 5.76, 22.55], [-1.92, 1.92, 22.55], [-2.15, 3.84, 23.92], [2.15, 3.84, 23.92], [-0.0, 3.84, 24.56], [-1.91, 3.84, 42.87], [0.01, 5.76, 43.08], [0.0, 5.77, 40.34], [-1.92, 3.84, 40.23], [-1.92, 3.84, 37.54], [0.0, 5.77, 37.54], [0.0, 5.77, 34.8], [-1.92, 3.84, 34.8], [-1.92, 3.84, 32.07], [0.0, 5.77, 32.07], [-0.0, 5.69, 29.34], [-1.98, 3.84, 29.33], [2.13, 3.84, 26.61], [-0.0, 5.64, 26.61], [1.93, 3.84, 42.87], [0.01, 1.92, 43.08], [0.0, 1.92, 40.34], [1.92, 3.84, 40.23], [1.92, 3.84, 37.54], [0.0, 1.92, 37.54], [0.0, 1.92, 34.8], [1.92, 3.84, 34.8], [1.92, 3.84, 32.07], [0.0, 1.92, 32.07], [-0.0, 2.0, 29.34], [1.98, 3.84, 29.33], [-2.13, 3.84, 26.61], [-0.0, 2.05, 26.61]], "largest_force_eV_per_A": 0.041}, "run_times": ["structure search with the learned potential PET-MAD and D3 (56 atoms): 119 s on 16 vCPUs (AMD EPYC).", "r²SCAN+rVV10 potentials and edges of a bulk crystal in our DFT code, 2 runs (2 atoms): 3 to 5 s each on 16 vCPUs (AMD EPYC).", "HSE06 band edges of a bulk crystal in our DFT code, 2 runs (2 atoms): 6 to 8 s each on 16 vCPUs (AMD EPYC, Intel Xeon).", "r²SCAN+rVV10 relaxation of a slab in our DFT code, 5 runs (28 to 56 atoms): 28 to 181 s each on 16 vCPUs (AMD EPYC, Intel Xeon).", "r²SCAN+rVV10 single point of a slab in our DFT code, 5 runs (28 to 56 atoms): 14 to 47 s each on 16 vCPUs (AMD EPYC, Intel Xeon)."]}